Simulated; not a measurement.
{"film": "amorphous InGaZnO₄ (cooled at 270 K/ps)", "defect": "one F in place of an O", "series": "F atoms in place of O in amorphous InGaZnO₄ (cooled at 270 K/ps), from site to site", "method": "Plane-wave PAW DFT in our DFT code, at the one k-point (¼, ¼, ¼) and at the film's own fixed lattice. r²SCAN found the structures, with the middle of a smooth cutoff at 330 eV in the searches and then at 540 eV. HSE06, DD-PBE0 and HISS are single points at those structures, at 510 eV. DD-PBE0 has 1/ε∞ = 0.279 of exact exchange, by the film's calculated ε∞, and HISS is a double range-separated hybrid. An even number of electrons was relaxed without spin, and then tested for a lower magnetic state in r²SCAN, but not in the hybrids. \"HSE06, relaxed\" is no single point, but has each structure converged again in HSE06. At each charge DFT relaxed starting structures about the site. Where a first round of those gave a form of the wanted sort, with an even number of electrons, a learned potential proposed more. The lowest form of that sort was taken, which needn't be the lowest in the cell. Where hops were searched, it then settled, step by step, into any lower minimum that it reaches with its charge kept, either over less than 0.2 eV or, if that minimum is no hop away, by a way no higher than its lowest hop. The film wasn't annealed about it. At +1 it's the ion F⁻ at the chosen O's site, or within 2.5 Å of it. At −1, r²SCAN searched for a form that traps two further electrons on metals, of which one lies within 4.2 Å of that site or of the ion. Where there is none, or the level (+1/−1) lies over the conduction edge, it's a shallow donor as far as this search shows, and any such trap is at most metastable. Its starts had the ion at or beside its site, so that form and level are for an ion that has had no time to diffuse away. Parting into a neutral vacancy and a distant ion is often lower, and is estimated apart, where both were calculated. That adds the vacancy's formation energy to that of the added ion that is its cell's lowest in r²SCAN, with no interaction or barrier. Charge 0 wasn't searched, since all three traps of one electron that we tested gave it to the band in a larger cell. A hop moves the defect by over 1.5 Å, or changes which anions are bonded to each other. It keeps its charge all the way, and in r²SCAN has a barrier back of at least 0.15 eV. Ways on which the charge leaves for a band weren't aimed at, and don't count. A move of under 2.5 Å counts only if the ion both loses a metal and gains one. Changing places with an O was hardly searched. A hop may only cross the void that it's in, and leaving that can take several times as much, so the lowest doesn't show how mobile it is. Its hops were aimed at places between the film's atoms. Most leave its own site vacant, though an O may move in. Those by way of a second vacancy, which may be far lower, weren't searched. A hop's barrier is r²SCAN's highest saddle over the start, with no zero-point energy or correction for images. Where it has several, those within 0.1 eV of that one were tested too, and some lower ones, as where its prefactor is large. Its rate adds the waiting time over any of them that lengthens the wait by a quarter or more in some method. An untested one may still be the slowest. A rate is along that one way, and counts no time in any minimum but the start. A hop's end may fall further. A single hop may be undone, so these aren't the activation energies of diffusion. Climbing-image nudged elastic bands (NEBs) ran towards the likeliest neighbouring minima. A saddle was sought at each hump, and any that converged was relaxed down both sides, until saddles, or NEBs with no hump, joined the two ends, or a few rounds had run. The lowest hops found are given, with each sort of end in turn. Rates are from harmonic transition-state theory with quantum modes and no thermal expansion, times Skodje and Truhlar's tunnelling factor for a parabolic barrier. A prefactor is one saddle's rate divided by exp(−barrier/kT), so it includes the zero-point energy, which the barrier leaves out. Every method's rate has r²SCAN's prefactor, in which any other mode within 15 cm⁻¹ of zero counts as 15. The modes are the whole cell's, at the lower cutoff. Structures and charges are r²SCAN's. A way that was still unjoined after a few rounds of NEBs was dropped, unless those put it under every joined hop, in which case more were run. In, Ga and Zn count as bonded to O, F or N within 2.65, 2.35 and 2.5 Å, and to Cl within 0.35 more. Two anions are bonded within 2.1 Å, or 2.3 with Cl. A metal's count of O leaves out an added O₂. Its bond to O is broken or made if it passes that length by 0.15 Å on both sides.", "film's_making": "The film is modelled by 8 cubic, periodic and stoichiometric cells of 168 atoms, with no surface and no hydrogen of their own. A learned potential cooled each from a melt, at 270 K/ps from 1,900 to 700 K, at no pressure. r²SCAN relaxed the cells to zero pressure, though a cube keeps a shear stress of about 1 GPa, and aged them: it put a vacancy (neutral, and +2) or a proton at each O, or a hydride beside each metal atom, relaxed, undid that and relaxed again, and kept any form that was over 0.04 eV lower with no O–O or metal–metal bond. A wider search can still find lower ones. A sputtered or ALD film isn't made so, and its structure may differ.", "known_errors": "At 14 sites of seven such defects in two compositions, r²SCAN's search was repeated with about twice the starts and paths. Two, of F and Cl in an O's place, found lower starts and hadn't ended. Of the others' 14 lowest barriers, eight stayed within 0.05 eV, and six fell, by 3 to 23%, so a lower hop is often missed. Converged again in cells four times as large, in r²SCAN at the lower cutoff, 13 barriers moved by 0.06 eV (root mean square; 4% of their mean), and one of them by about 20%. Another, which moves 26 atoms, didn't converge there. At the same structures, 94 r²SCAN barriers, none of them O₂'s, differed in VASP by 0.05 eV (root mean square; 4% of their mean), and the oxide ion's by 9%. Against the RPA at the same structures, 131 barriers of F, Cl, N₂ and the oxide ion differed by 8% in r²SCAN, 4% in HSE06, 5% in DD-PBE0 and 14% in HISS (root mean squares, over their mean of 1.3 eV). These defects' prefactors weren't tested, and nor was the harmonic approximation.", "lab_check": "We know of no measured barrier or rate that is surely this defect's, so these values are unchecked.", "cell": {"atoms": "In24 Ga24 Zn24 O96", "side_Å": 12.91, "film's_density_g/cm³": 5.75}, "site": "cell 6, site 80 (In2Zn), an O that was chosen at random, apart from its cell's others", "charges": [{"charge": "+1", "start": {"it_is": "a fluoride ion", "its_anions": [{"atom": "F", "its_metals_(and_how_many_O_each_has)": "Zn at 2.07 Å (3 O), In at 2.22 Å (4 O), In at 2.27 Å (5 O)", "Bader_charge_e": -0.79}]}, "search": "18 relaxations at neighbouring places, 7 NEBs and 11 saddles, some of which may be the same", "hops": [{"hop": "F moves to another place", "its_move_Å": 2.91, "its_metals": {"kept": "none", "lost": "In2Zn", "gained": "In2"}, "from_its_site_at_the_start_and_the_end_Å": [0.1, 2.9], "an_O_ends_within_1_Å_of_where_it_was": false, "saddles_on_the_way": 1, "film's_change": {"furthest_move": "F by 2.91 Å", "move_over_0.5_Å": "1 F, 2 Zn, 1 O and 1 In", "bonds_broken": "1 In–O, 1 Ga–O and 1 Zn–O", "bonds_made": "1 In–O and 2 Zn–O"}, "saddle": {"its_unstable_mode_moves_most": "F", "its_anions": [{"atom": "F", "its_metals_(and_how_many_O_each_has)": "In at 2.06 Å (5 O)", "Bader_charge_e": -0.79}], "atoms_within_3.5_Å_of_the_moving_F_xyz": "F 0.00 0.00 0.00; In 2.05 0.20 0.08; O 1.90 -1.30 -1.49; O -1.09 0.01 2.64; O 1.56 2.32 -0.79; Zn 0.47 -0.79 -2.86; O -2.31 -1.98 0.17; O -0.47 2.73 1.32; O -1.51 -0.94 -2.68; In -1.09 -2.50 1.73; O 2.30 1.58 1.73; Ga 1.36 -2.92 -0.81; Ga 1.37 2.92 0.99; In -2.34 0.91 -2.32; O 0.92 -3.14 1.02; Zn -3.33 -0.50 0.65; O 2.92 -1.26 1.30", "imaginary_wavenumber_cm⁻¹": 49}, "end": {"it_is": "a fluoride ion", "its_anions": [{"atom": "F", "its_metals_(and_how_many_O_each_has)": "In at 2.16 Å (5 O), In at 2.18 Å (4 O)", "Bader_charge_e": -0.79}]}, "end_over_the_start_eV": {"r²SCAN": 0.92, "HSE06": 0.93, "DD-PBE0": 0.94, "HISS": 0.98, "HSE06, relaxed": 0.92}, "barrier_eV": {"r²SCAN": 1.37, "HSE06": 1.44, "DD-PBE0": 1.47, "HISS": 1.6, "HSE06, relaxed": 1.44}, "barrier's_range_across_methods": {"eV": 0.24, "percent_of_their_mean": 16}, "zero-point_change_eV": -0.04, "rates": {"100 °C": {"prefactor_THz": 87.0, "log10_of_the_rate_per_second": {"r²SCAN": -4.5, "HSE06": -5.5, "DD-PBE0": -6.0, "HISS": -7.7, "HSE06, relaxed": -5.5}, "range_in_decades": 3.2}, "250 °C": {"prefactor_THz": 78.0, "log10_of_the_rate_per_second": {"r²SCAN": 0.7, "HSE06": 0.0, "DD-PBE0": -0.3, "HISS": -1.6, "HSE06, relaxed": 0.0}, "range_in_decades": 2.3}, "400 °C": {"prefactor_THz": 75.0, "log10_of_the_rate_per_second": {"r²SCAN": 3.6, "HSE06": 3.1, "DD-PBE0": 2.8, "HISS": 1.9, "HSE06, relaxed": 3.1}, "range_in_decades": 1.8}}}], "barriers_of_the_other_hops_that_were_found,_in_r²SCAN_at_the_lower_cutoff_eV": [1.98, 2.4, 2.46, 3.03, 3.21]}], "note_on_the_runs": "A run of rough relaxations has up to four, with the time of all and the steps of the longest.", "run_times": ["rough r²SCAN relaxations of a search, in our DFT code, 5 runs (168 atoms): 386 to 883 s each on 4 vCPUs (AMD EPYC).", "rough r²SCAN bands, with their saddles and descents, in our DFT code, 7 runs (168 atoms): 1,106 to 5,735 s each on 4 vCPUs (AMD EPYC, Intel Xeon).", "r²SCAN saddle search and single point, in our DFT code (168 atoms): 441 s on 8 vCPUs (Intel Xeon).", "single points in HSE06, DD-PBE0, HISS, with the search for lower states, in our DFT code, 2 runs (168 atoms): 49 to 65 s each on one H100.", "HSE06 saddle search and single point, in our DFT code (168 atoms): 40 s on one H100.", "r²SCAN relaxation and single point, in our DFT code (168 atoms): 349 s on 8 vCPUs (Intel Xeon).", "HSE06 relaxation and single point, in our DFT code (168 atoms): 34 s on one H100.", "the whole cell's rough r²SCAN force constants, by finite differences, in our DFT code, 2 runs (168 atoms): 204 to 243 s each on one H100."]}